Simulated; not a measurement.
{"series": "Light impurities in Ti₃SiC₂, at C vacancies", "what_changes": "the guest", "about": "These values are gathered from the members' own records, and the series may have further members that aren't given here. A pair of members is compared in the methods that have both. The methods disagree on it if two put it in opposite orders, each by more than any stated margin, and it's otherwise too close to tell if one is within that margin. Signs are counted likewise. A percentage is null where the mean size is within the margin. Agreement between methods doesn't show that they're right.", "quantities": [{"quantity": "the static solution energy from the guest's element, with the removed atom going to its own pure element, in eV", "methods_and_checks": ["Calculated in VASP, in an ideal crystal, at r²SCAN's structures, which began from learned potentials' searches. The other methods are single points. We found no sound measurement for this sort of guest and host, so these values are unchecked."], "members": [{"member": "H", "note": "The guest's element is taken as H₂ gas.", "r²SCAN": 1.82, "r²SCAN+rVV10": 1.82, "PBEsol": 1.37, "RPBE": 1.59}, {"member": "B", "note": "The guest's element is taken as α-rhombohedral B.", "r²SCAN": 1.22, "r²SCAN+rVV10": 1.24, "PBEsol": 1.18, "RPBE": 1.09}, {"member": "N", "note": "The guest's element is taken as N₂ gas. In the lowest interstitial at least one of the host's atoms has left its own site, which may take a high barrier. The values assume that such an atom stays near, though it may go off altogether and leave the guest with a vacancy. By the quicker settings, the guest in the undisturbed crystal lies about 0.1 eV higher, and would have a higher solution energy, a stronger binding to vacancies and perhaps a lower barrier, by up to that much. Its own record lists a doubt.", "r²SCAN": -1.89, "r²SCAN+rVV10": -2.04, "PBEsol": -2.15, "RPBE": -1.38}, {"member": "O", "note": "The guest's element is taken as O₂ gas. In the lowest interstitial at least one of the host's atoms has left its own site, which may take a high barrier. The values assume that such an atom stays near, though it may go off altogether and leave the guest with a vacancy. Its own record lists a doubt.", "r²SCAN": -3.48, "r²SCAN+rVV10": -3.61, "PBEsol": -3.65, "RPBE": -2.93}, {"member": "F", "note": "The guest's element is taken as F₂ gas.", "r²SCAN": -1.58, "r²SCAN+rVV10": -1.65, "PBEsol": -1.56, "RPBE": -1.17}, {"member": "Cl", "note": "The guest's element is taken as Cl₂ gas. In the lowest interstitial at least one of the host's atoms has left its own site, which may take a high barrier. The values assume that such an atom stays near, though it may go off altogether and leave the guest with a vacancy. By the quicker settings, the guest in the undisturbed crystal lies about 8.7 eV higher, and would have a higher solution energy, a stronger binding to vacancies and perhaps a lower barrier, by up to that much. Its own record lists a doubt.", "r²SCAN": 1.92, "r²SCAN+rVV10": 1.73, "PBEsol": 1.52, "RPBE": 2.27}], "agreement": {"margin": 0.03, "all methods": {"on_each_member's_sign": {"agree": 6, "disagree": 0}, "on_each_pair's_order": {"agree": 14, "disagree": 1}}, "r²SCAN+rVV10 against r²SCAN": {"on_each_member's_sign": {"agree": 6, "disagree": 0}, "on_each_pair's_order": {"agree": 14, "disagree": 1}, "mean_difference": -0.0867, "mean_absolute_difference_as_percent_of_the_mean_size": 4.7, "mean_absolute_difference_in_changes_between_members_as_percent_of_their_mean_size": 3.8}, "PBEsol against r²SCAN": {"on_each_member's_sign": {"agree": 6, "disagree": 0}, "on_each_pair's_order": {"agree": 15, "disagree": 0}, "mean_difference": -0.217, "mean_absolute_difference_as_percent_of_the_mean_size": 11.3, "mean_absolute_difference_in_changes_between_members_as_percent_of_their_mean_size": 8.6}, "RPBE against r²SCAN": {"on_each_member's_sign": {"agree": 6, "disagree": 0}, "on_each_pair's_order": {"agree": 15, "disagree": 0}, "mean_difference": 0.243, "mean_absolute_difference_as_percent_of_the_mean_size": 18.3, "mean_absolute_difference_in_changes_between_members_as_percent_of_their_mean_size": 14.4}}}, {"quantity": "the static binding energy of an interstitial guest to the vacancy, positive where they attract, in eV", "methods_and_checks": ["Calculated in VASP, in an ideal crystal, at r²SCAN's structures, which began from learned potentials' searches. The other methods are single points. We found no sound measurement for this sort of guest and host, so these values are unchecked."], "members": [{"member": "H", "r²SCAN": 1.26, "r²SCAN+rVV10": 1.28, "PBEsol": 1.25, "RPBE": 1.19}, {"member": "B", "r²SCAN": 1.65, "r²SCAN+rVV10": 1.65, "PBEsol": 1.37, "RPBE": 1.41}, {"member": "N", "note": "In the lowest interstitial at least one of the host's atoms has left its own site, which may take a high barrier. The values assume that such an atom stays near, though it may go off altogether and leave the guest with a vacancy. By the quicker settings, the guest in the undisturbed crystal lies about 0.1 eV higher, and would have a higher solution energy, a stronger binding to vacancies and perhaps a lower barrier, by up to that much. Its own record lists a doubt.", "r²SCAN": 3.49, "r²SCAN+rVV10": 3.58, "PBEsol": 3.48, "RPBE": 3.12}, {"member": "O", "note": "In the lowest interstitial at least one of the host's atoms has left its own site, which may take a high barrier. The values assume that such an atom stays near, though it may go off altogether and leave the guest with a vacancy. Its own record lists a doubt.", "r²SCAN": 3.43, "r²SCAN+rVV10": 3.53, "PBEsol": 3.39, "RPBE": 3.07}, {"member": "F", "r²SCAN": 1.91, "r²SCAN+rVV10": 2.0, "PBEsol": 2.02, "RPBE": 1.66}, {"member": "Cl", "note": "In the lowest interstitial at least one of the host's atoms has left its own site, which may take a high barrier. The values assume that such an atom stays near, though it may go off altogether and leave the guest with a vacancy. By the quicker settings, the guest in the undisturbed crystal lies about 8.7 eV higher, and would have a higher solution energy, a stronger binding to vacancies and perhaps a lower barrier, by up to that much. Its own record lists a doubt.", "r²SCAN": 1.81, "r²SCAN+rVV10": 1.92, "PBEsol": 2.08, "RPBE": 1.54}], "agreement": {"margin": 0.03, "all methods": {"on_each_member's_sign": {"agree": 6, "disagree": 0}, "on_each_pair's_order": {"agree": 14, "disagree": 1}}, "r²SCAN+rVV10 against r²SCAN": {"on_each_member's_sign": {"agree": 6, "disagree": 0}, "on_each_pair's_order": {"agree": 15, "disagree": 0}, "mean_difference": 0.0683, "mean_absolute_difference_as_percent_of_the_mean_size": 3.0, "mean_absolute_difference_in_changes_between_members_as_percent_of_their_mean_size": 4.8}, "PBEsol against r²SCAN": {"on_each_member's_sign": {"agree": 6, "disagree": 0}, "on_each_pair's_order": {"agree": 14, "disagree": 1}, "mean_difference": 0.00667, "mean_absolute_difference_as_percent_of_the_mean_size": 5.3, "mean_absolute_difference_in_changes_between_members_as_percent_of_their_mean_size": 19.3}, "RPBE against r²SCAN": {"on_each_member's_sign": {"agree": 6, "disagree": 0}, "on_each_pair's_order": {"agree": 15, "disagree": 0}, "mean_difference": -0.26, "mean_absolute_difference_as_percent_of_the_mean_size": 11.5, "mean_absolute_difference_in_changes_between_members_as_percent_of_their_mean_size": 11.3}}}]}